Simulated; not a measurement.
{"title": "Ordered monolayers of R–COOH (R = 1H,1H,2H,2H-perfluorodecyl) on bare GaN(10-10)", "method": "Plane-wave PAW DFT in VASP 6.6.1, at 0 K with no vibrations. rev-vdW-DF2 relaxed the structures, and r²SCAN+rVV10, optB88-vdW and BEEF-vdW are single points on those. The three vdW-DFs use VASP's recommended PAW datasets at 500 eV, and r²SCAN+rVV10 harder ones at 600 eV. The single points have real-space projectors, a dipole correction and on a metal a finer mesh of k-points than the relaxations. Smearing is Gaussian, of 0.15 eV on a metal and otherwise 0.03, and energies are extrapolated to none. At each density, rigid molecules with extended chains were packed from random starts, the learned potential PET-MAD-S with D3 relaxed and varied the best of those, and DFT relaxed the lowest few. The free molecule is the lowest of up to four conformers, with its chain extended. A second search on the potential began from the lowest arrangements of the heads and their protons that it had found with ethyl tails.", "known_errors": "This kind of calculation missed our marks against measured monolayers, each of which was compared at its measured density, or else at the one with the lowest energy per molecule. For 33 layers the change of work function was off by 0.5 to 0.6 eV (69 to 87%, by the functional), mostly too negative, which is about as poor as guessing one value. Only 8 of those were measured from a clean face, and there rev-vdW-DF2 was off by 0.4 eV (56%). The tilts of 22 were off by 23° (109%), mostly too large. The thicknesses of 13 were off by 18%, and the densities of 18 by 19%, both mostly too small. The energies are unchecked. A second, harder search of 55 random layers found a packing over 0.1 eV lower for 3 of them, by up to 0.3 eV (16%). It moved their changes of work function, which depend strongly on the packing, by about 0.14 eV (12%) on average, and by up to 1.6 eV. Finer k-points moved 16 layers' energies by at most 0.02 eV (0.3% on average). The layer is a perfect crystal with at most three molecules in its cell, on a flat face. So small a cell can space the heads unevenly, which overstates a layer's crowding. A real layer has disordered chains, domains and pinholes, and may rebuild the face, as thiolates do on Cu, Ag and Au by binding adatoms. The search started from the stated form of the head, with acidic protons free to move, so another form may be lower. No barrier to forming the layer, or to its falling apart, was calculated. The energies leave out the entropy that a gas loses on binding, and any solvent, so they don't by themselves say which density forms. ", "face": {"name": "bare GaN(10-10)", "made": "The slab was cut from the bulk crystal, with 4 bilayers and a bare, relaxed back. The lowest 2 are held. It keeps the lattice constants of r²SCAN+rVV10, and was relaxed again in each layer's own cell."}, "molecule": {"formula": "C₁₁H₅F₁₇O₂", "smiles": "OC(=O)CCC(F)(F)C(F)(F)C(F)(F)C(F)(F)C(F)(F)C(F)(F)C(F)(F)C(F)(F)F", "R": "1H,1H,2H,2H-perfluorodecyl"}, "equation": "R–COOH → RCOO* + H*", "notation": "* marks what is on the face, and a negative energy is downhill from the clean face and the gas. The H* is on one of the face's anions. A tilt is from the face's normal, and the thickness runs from the clean face's highest atom to each molecule's highest, both other than H, and is averaged over the cell's molecules. The change of work function is that of the vacuum level over the face, against that under the slab. It leaves out band bending.", "layers": [{"molecules_per_nm²": 3.04, "area_per_molecule_Å²": 32.9, "molecules_in_the_cell": 1, "k_points": "3×3", "energy_of_the_equation_per_molecule_eV": {"rev-vdW-DF2": -4.19, "r²SCAN+rVV10": -4.67, "optB88-vdW": -4.82, "BEEF-vdW": -4.17}, "energy_per_area_in_rev-vdW-DF2_eV_per_nm²": -12.7, "change_of_work_function_eV": {"rev-vdW-DF2": 0.1, "r²SCAN+rVV10": 0.14, "optB88-vdW": 0.11, "BEEF-vdW": 0.2}, "tilt_of_each_tail_degrees": [43], "thickness_Å": 12.7, "gauche_bonds_within_the_cell's_tails": 0, "each_molecule's_bonds_to_the_face_Å": ["O–Ga 1.96, O–Ga 2.03"], "packings_relaxed_with_the_potential": 221, "DFT's_other_packings_above_it_eV_per_molecule": [0.05, 0.08]}, {"molecules_per_nm²": 2.43, "area_per_molecule_Å²": 41.1, "molecules_in_the_cell": 2, "k_points": "1×3", "energy_of_the_equation_per_molecule_eV": {"rev-vdW-DF2": -4.09, "r²SCAN+rVV10": -4.57, "optB88-vdW": -4.66, "BEEF-vdW": -4.03}, "energy_per_area_in_rev-vdW-DF2_eV_per_nm²": -10.0, "change_of_work_function_eV": {"rev-vdW-DF2": -0.07, "r²SCAN+rVV10": -0.04, "optB88-vdW": -0.05, "BEEF-vdW": 0.02}, "tilt_of_each_tail_degrees": [48, 58], "thickness_Å": 11.2, "gauche_bonds_within_the_cell's_tails": 0, "each_molecule's_bonds_to_the_face_Å": ["O–Ga 1.95, O–Ga 2.01", "O–Ga 1.97, O–Ga 2.01"], "packings_relaxed_with_the_potential": 479, "DFT's_other_packings_above_it_eV_per_molecule": [0.03, 0.08]}, {"molecules_per_nm²": 2.03, "area_per_molecule_Å²": 49.3, "molecules_in_the_cell": 1, "k_points": "2×3", "energy_of_the_equation_per_molecule_eV": {"rev-vdW-DF2": -4.07, "r²SCAN+rVV10": -4.56, "optB88-vdW": -4.66, "BEEF-vdW": -3.92}, "energy_per_area_in_rev-vdW-DF2_eV_per_nm²": -8.2, "change_of_work_function_eV": {"rev-vdW-DF2": -0.42, "r²SCAN+rVV10": -0.38, "optB88-vdW": -0.41, "BEEF-vdW": -0.35}, "tilt_of_each_tail_degrees": [62], "thickness_Å": 9.5, "gauche_bonds_within_the_cell's_tails": 0, "each_molecule's_bonds_to_the_face_Å": ["O–Ga 1.94, O–Ga 2.01"], "packings_relaxed_with_the_potential": 238, "DFT's_other_packings_above_it_eV_per_molecule": [0.0, 0.11]}], "between_the_densities": {"molecules_per_nm²_with_the_lowest_energy_per_molecule": {"rev-vdW-DF2": 3.04, "r²SCAN+rVV10": 3.04, "optB88-vdW": 3.04, "BEEF-vdW": 3.04}, "one_density_is_within_0.05_eV_of_the_lowest_in_every_method": true, "energy_of_each_added_molecule_eV": {"from 2.03 to 2.43 per nm²": {"rev-vdW-DF2": -4.2, "r²SCAN+rVV10": -4.6, "optB88-vdW": -4.6, "BEEF-vdW": -4.6}, "from 2.43 to 3.04 per nm²": {"rev-vdW-DF2": -4.6, "r²SCAN+rVV10": -5.0, "optB88-vdW": -5.5, "BEEF-vdW": -4.8}}, "note": "An added molecule's energy is a small difference between two layers, which magnifies their errors several times."}, "structure_of_one_layer": {"molecules_per_nm²": 3.04, "cell_Å": [[0.323, 6.063, 0.0], [-5.261, 3.032, 0.0], [0.0, 0.0, 42.0]], "atoms_Å": ["Ga -1.15 5.45 1.25 held", "N -2.00 7.02 1.00 held", "Ga -1.23 2.26 1.80 held", "N -2.16 3.97 1.88 held", "Ga -0.01 0.02 3.78 held", "N -0.94 1.72 3.73 held", "Ga -5.10 6.06 4.62 held", "N -0.77 4.75 4.65 held", "Ga -3.87 3.79 6.52", "N -4.79 5.51 6.50", "Ga -3.70 6.82 7.44", "N -4.64 8.53 7.43", "Ga -2.53 4.52 9.33", "N -3.39 6.27 9.35", "Ga -2.64 1.63 10.14", "N -3.58 3.24 10.24", "Ga -3.94 3.93 1.25 held", "N -4.80 5.51 1.00 held", "Ga -3.70 6.81 1.80 held", "N -4.62 8.52 1.88 held", "Ga -2.48 4.57 3.78 held", "N -3.40 6.27 3.73 held", "Ga -2.31 7.58 4.62 held", "N -3.56 3.23 4.65 held", "Ga -1.08 5.31 6.51", "N -2.01 7.03 6.49", "Ga -1.24 2.29 7.39", "N -2.17 4.01 7.44", "Ga -4.89 9.12 9.30", "N -0.93 1.71 9.22", "Ga 0.12 3.03 10.13", "N -0.76 4.74 10.16", "O -7.10 4.08 11.91", "C -5.98 4.47 12.40", "O -5.28 5.46 11.99", "C -5.44 3.66 13.55", "C -4.03 4.08 13.98", "C -3.56 3.22 15.13", "F -3.37 1.91 14.71", "F -4.51 3.19 16.12", "C -2.21 3.71 15.77", "F -1.22 3.53 14.83", "F -2.32 5.05 16.01", "C -1.80 2.99 17.10", "F -2.79 3.18 18.02", "F -1.68 1.65 16.83", "C -0.45 3.49 17.74", "F 0.56 3.29 16.84", "F -0.57 4.83 17.98", "C -0.07 2.77 19.09", "F -1.09 2.96 19.98", "F 0.06 1.44 18.84", "C 1.26 3.29 19.75", "F 2.28 3.10 18.87", "F 1.14 4.63 20.00", "C 1.62 2.58 21.10", "F 0.62 2.78 22.00", "F 1.77 1.25 20.88", "C 2.94 3.10 21.77", "F 4.00 2.96 20.94", "F 3.17 2.35 22.88", "F 2.83 4.39 22.13", "H -5.46 2.60 13.24", "H -6.16 3.74 14.38", "H -4.03 5.14 14.29", "H -3.33 3.98 13.13", "H -0.93 5.02 11.13"]}, "run_times": ["rev-vdW-DF2 relaxation of a molecule in VASP, with the learned potential PET-MAD-S choosing the steps, 2 runs (35 atoms): 858 to 1,319 s each on 32 vCPUs (AMD EPYC).", "single points of a molecule in VASP, in rev-vdW-DF2, optB88-vdW, BEEF-vdW (35 atoms): 770 s on 32 vCPUs (Intel Xeon).", "single points of a molecule in VASP, in r²SCAN+rVV10 (35 atoms): 726 s on 32 vCPUs (AMD EPYC).", "search over packings with the learned potential PET-MAD-S and D3, 12 runs (43 to 83 atoms): 148 to 522 s each on 16 vCPUs (AMD EPYC, Intel Xeon).", "rev-vdW-DF2 relaxation in VASP, with the learned potential PET-MAD-S choosing the steps, 12 runs (67 to 150 atoms): 371 to 3,401 s each on 32 vCPUs (AMD EPYC, Intel Xeon).", "rev-vdW-DF2 relaxation in VASP, with the learned potential PET-MAD-S choosing the steps, 6 runs (32 to 48 atoms): 454 to 1,200 s each on 16 vCPUs (AMD EPYC, Intel Xeon).", "single points in VASP, in rev-vdW-DF2, optB88-vdW, BEEF-vdW, 4 runs (67 to 150 atoms): 496 to 2,678 s each on 32 vCPUs (AMD EPYC, Intel Xeon).", "single points in VASP, in r²SCAN+rVV10, 6 runs (32 to 150 atoms): 964 to 5,550 s each on 32 vCPUs (AMD EPYC, Intel Xeon).", "single points in VASP, in rev-vdW-DF2, with spin, 3 runs (67 to 150 atoms): 714 to 1,442 s each on 32 vCPUs (AMD EPYC, Intel Xeon).", "single points in VASP, in rev-vdW-DF2, optB88-vdW, BEEF-vdW, 2 runs (32 to 48 atoms): 1,254 to 1,532 s each on 16 vCPUs (AMD EPYC).", "search over packings with the learned potential PET-MAD-S and D3, 6 runs (102 to 150 atoms): 832 to 1,941 s each on 32 vCPUs (AMD EPYC, Intel Xeon)."]}